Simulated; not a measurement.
{"formula": "CmAt2", "space_group": "R3m", "property": "effective masses", "method": {"name": "r²SCAN+rVV10 without spin–orbit coupling or phonons, as the bare bands' conductivity masses, averaged over each edge's carriers at 300 K", "program": "The DFT code and BoltzTraP2 26.3.1", "known_error": "We have no test on magnets or on f bands, whose masses depend strongly on the functional."}, "notes": ["A carrier's mass is the harmonic mean over directions.", "The distance to the next band is the least at one k-point, among the states within 0.1 eV of the edge.", "A density-of-states mass is that of one band with both spins which would hold as many carriers.", "The moments are held in their order, which a real crystal may have lost at 300 K. Another order, even of nearly the same energy, can halve or double a heavy mass.", "In reality an actinide's 5f bands are much changed by spin–orbit coupling and by correlation, which are left out, so the figures for any edge that is made of them are only a rough guide.", "Coordinates of k are in the reciprocal axes of the conventional cell.", "The remaining notes are on the crystal's structure and ground state.", "Nearly all the compounds of At and Cm from which the hull is built are copies of like elements' compounds, so a missing competing phase is likelier than usual.", "Spin–orbit coupling, left out unless a result names it, is strong in At. In our r²SCAN tests it raised four astatides' formation energies by 0.2 eV per At atom, lowered KAtF₄'s by as much, and narrowed the astatides' gaps by up to 0.9 eV.", "r²SCAN+rVV10 can choose the wrong magnetic order, or give one to a crystal that really has none."], "caution": "Some of these results are doubtful; see the notes after them.", "values": {"electron_mass_mₑ": 1.6, "electron_masses_by_direction_mₑ": {"in the ab plane": 1.2, "along c": 5.3}, "electron_density_of_states_mass_mₑ": 0.77, "effective_density_of_conduction_states_at_300_K_per_cm3": 1.7e+19, "conduction_bottom_at": "Γ", "distance_to_the_next_conduction_band_of_its_spin_eV": 0.28, "distance_to_the_conduction_bottom_of_the_other_spin_eV": 0.47, "hole_mass_mₑ": 0.69, "hole_masses_by_direction_mₑ": {"in the ab plane": 0.66, "along c": 0.74}, "hole_density_of_states_mass_mₑ": 0.47, "effective_density_of_valence_states_at_300_K_per_cm3": 8.1e+18, "valence_top_at": "zone-boundary point k = (0, 0, 1.5)", "distance_to_the_next_valence_band_of_its_spin_eV": 2.19, "distance_to_the_valence_top_of_the_other_spin_eV": 2.5}, "structure": {"cell": {"a": 4.175, "c": 23.573}, "sites": [["Cm", "3a", 0, 0, 0], ["At", "3a", 0, 0, 0.2409], ["At", "3a", 0, 0, 0.4259]], "relaxed_in": "r²SCAN+rVV10", "starting_structure": "a guess, made by putting other elements into another crystal's structure, with its cell estimated from like compounds, by learned potentials and a fit to DFT's volumes"}, "ground_state": {"method": "r²SCAN+rVV10", "program": "dft", "energy_above_hull_meV_per_atom": 0, "magnetic_order": "ferromagnetic", "kind_of_order_is_decided_in_this_method": false}, "notes_on_the_results": {"notes": ["The gap of these bands, 0.36 eV, is well under HSE06's, 0.73, so their edges may be other states than the real ones, or have other shapes.", "The remaining notes are on the crystal's structure and ground state.", "The magnetic order is undecided, since the lowest states are too close to rank with confidence.", "The gap depends on the order: in r²SCAN+rVV10 and on the same k-points, another state, with opposed spins and no net moment, has a gap that is 0.24 eV wider.", "In r²SCAN+rVV10, a gap as narrow as this crystal's is often half the real one, or less."]}, "run_times": {"this_property": ["r²SCAN+rVV10 single point with band energies, 2 runs (3 atoms, 392 k-points, spin-polarised): 1.7 min (bands at 58 k-points) and 2.3 min (bands at 136 k-points) on 4 vCPUs (Intel Xeon).", "r²SCAN+rVV10 single point with band energies, 3 runs (3 atoms, 392 k-points, spin-polarised): from 36 s to 50 s (both of those: bands at 320 k-points) on 16 vCPUs (Intel Xeon), summing to 2.2 min.", "BoltzTraP2, band interpolation and Boltzmann transport (3 atoms, 8 bands, 344 irreducible k-points): 9 s on 4 vCPUs (Intel Xeon).", "Together these used 52 vCPU-minutes."]}}